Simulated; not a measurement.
{"formula": "LaPt2GeSb", "space_group": "P2_1/m", "property": "orbital make-up of the electronic states", "method": {"name": "r²SCAN, with Löwdin's projections of the states", "program": "our DFT code", "known_error": "In our tests on 61 crystals, our DFT code and VASP agreed within 0.05 eV on a centre and 1 point on a share nine times in ten, but another choice of orbitals often changes a share by 10 to 60% of itself, and typically moves a centre by 0.1 eV, or by 0.3 for an early metal's d and 0.7 for a metal's p."}, "notes": ["Our DFT code projects the states on free atoms' orbitals, made orthogonal by Löwdin's method, and our own script averages over energy, so counts and shares are approximate.", "A shell's centre is the mean energy of the middle 80% of its filled states, over all its element's atoms, and its marks are the means around their 10% and 90% points. Its count includes its share of the bonds, so a formally empty shell has one too.", "Energies are from the Fermi level, and states are counted down to −12 eV, or −17 for La 5d, Ge 4s, Ge 4p, Sb 5s and Sb 5p. A shell may have gaps between its marks, so its centre is a mean and needn't be a level. Weight in a distant band can pull a mark far out, and the centre too.", "Densities of states are of both spins, and are converged to about 5%, except beside narrow peaks and in dips. Those at the Fermi level are averaged over about 0.1 eV, so beside a steep edge they take in its tail.", "The rest of the states lies in shells that aren't named, such as most elements' outer s, or in no orbital, as between the atoms. Most metals' empty p shells aren't projected on, so their neighbours' counts and shares take in part of that weight.", "The d shell of La is wide enough to take in part of the neighbours' states, so its weight in the filled states and at the Fermi level can be too high.", "The f shell of La is empty in the free atom, so its count is mixed in from other states, and its weight in the filled states and at the Fermi level depends much on the projection.", "These states are calculated without spin–orbit coupling, which would split Pt 5d and Sb 5p."], "structure": {"cell": {"a": 4.559, "b": 4.537, "c": 10.221, "beta": 91.4}, "sites": [["La", "2e", 0.2363, 0.25, 0.2609], ["Pt", "2e", 0.2533, 0.25, 0.6063], ["Pt", "2e", 0.7993, 0.25, 0.0051], ["Ge", "2e", 0.7483, 0.25, 0.4999], ["Sb", "2e", 0.2899, 0.25, 0.8646]], "relaxed_in": "r²SCAN", "starting_structure": "a guess, made by putting other elements into another crystal's structure, and relaxing or resizing it with learned potentials"}, "values": {"filled_shells": {"La 5d": {"electrons_per_atom": 2.2, "centre_eV": -2.71, "lower_mark_eV": null, "upper_mark_eV": -0.4}, "La 4f": {"electrons_per_atom": 0.2, "centre_eV": -1.94, "lower_mark_eV": -5.5, "upper_mark_eV": -0.2}, "Pt 5d": {"electrons_per_atom": 9.0, "centre_eV": -3.82, "lower_mark_eV": -5.6, "upper_mark_eV": -1.8}, "Ge 4s": {"electrons_per_atom": 1.4, "centre_eV": -9.12, "lower_mark_eV": -11.0, "upper_mark_eV": -3.1}, "Ge 4p": {"electrons_per_atom": 2.8, "centre_eV": -3.63, "lower_mark_eV": -6.9, "upper_mark_eV": -0.8}, "Sb 5s": {"electrons_per_atom": 1.5, "centre_eV": -10.32, "lower_mark_eV": -11.4, "upper_mark_eV": -4.2}, "Sb 5p": {"electrons_per_atom": 3.4, "centre_eV": -4.09, "lower_mark_eV": -6.3, "upper_mark_eV": -0.8}}, "states_at_the_fermi_level_per_eV_per_atom": 0.38, "mean_states_per_eV_per_atom_in_ranges_from_the_fermi_level": {"−1.5 to 0 eV": 0.56, "−0.3 to 0 eV": 0.41, "0 to 0.3 eV": 0.38, "0 to 1.5 eV": 0.32}, "shares_at_the_fermi_level_percent": {"Pt 5d": 27, "La 5d": 24, "Sb 5p": 18, "Ge 4p": 12, "La 4f": 5, "Ge 4s": 4, "Sb 5s": 2, "the rest": 8}, "states_at_the_fermi_level_per_eV_per_atom_of_its_element": {"La 5d": 0.45, "La 4f": 0.1, "Pt 5d": 0.25, "Ge 4s": 0.082, "Ge 4p": 0.22, "Sb 5s": 0.029, "Sb 5p": 0.34}}, "ground_state": {"method": "r²SCAN", "program": "our DFT code", "energy_above_hull_meV_per_atom": 0, "magnetic_order": "none"}, "notes_on_the_results": {"notes": ["Part of La 5d lies far down, among the s bands, which pull its lower mark down to −8.2 eV, so that isn't given as a value.", "Within 1.5 eV of the Fermi level the density of states, per eV and atom and averaged over about 0.1 eV, is highest (0.81) at −1.10 eV. Within 1.5 eV of the Fermi level it is lowest (0.24) at +0.85 eV.", "The remaining notes are on the crystal's structure and ground state.", "The crystal's relaxation began in space group P-1 with 10 atoms in the primitive cell, and ended within 0.03 Å of the higher symmetry of space group P2_1/m."]}, "run_times": {"this_property": ["Our DFT code, r²SCAN single point with density of states (10 atoms, 256 k-points, 1,575-point k-mesh for the density of states): 82 s on 16 vCPUs (AMD EPYC)."]}}